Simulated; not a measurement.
{"film": "amorphous In–Zn oxide (In:Zn = 1:5)", "defect": "one added O", "series": "Added O atoms in amorphous In–Zn oxide (In:Zn = 1:5), from site to site", "method": "Plane-wave PAW DFT in our DFT code, at the one k-point (¼, ¼, ¼) and at the film's own fixed lattice. r²SCAN found the structures, with the middle of a smooth cutoff at 330 eV in the searches and then at 540 eV. HSE06, DD-PBE0 and HISS are single points at those structures, at 510 eV. DD-PBE0 has 1/ε∞ = 0.253 of exact exchange, by the film's calculated ε∞, and HISS is a double range-separated hybrid. An even number of electrons was relaxed without spin, and then tested for a lower magnetic state in r²SCAN, but in the hybrids only at a peroxide's saddles with a narrow gap. \"HSE06, relaxed\" is no single point, but has each structure converged again in HSE06. At each charge DFT relaxed starting structures about the site. Where a first round of those gave a form of the wanted sort, with an even number of electrons, a learned potential proposed more. The lowest form of that sort was taken, which needn't be the lowest in the cell. Where hops were searched, it then settled, step by step, into any lower minimum that it reaches with its charge kept, either over less than 0.2 eV or, if that minimum is no hop away, by a way no higher than its lowest hop. The film wasn't annealed about it. At −2 the added O is an oxide ion like the rest, and is taken to be the one that is left over when all O are matched to the perfect film's sites by the least movement. At 0 two O are bonded, as a peroxide. The first starts lay within about 3.5 Å of the chosen O, and were followed wherever they relaxed to. The charge −1, which has one hole within 4.2 Å of the added O, was searched from their forms. A single hole counts as trapped if two atoms have at least 0.45 of its spin in r²SCAN, by Hirshfeld's moments. r²SCAN tends to spread a hole, and to distort the film too little about it. It may find none where a hybrid would, and the hybrids' single points may bind one too weakly. That, or a missed form, would make the correlation energy U too low. So a hole was also relaxed in HSE06 directly, with the metals pushed back from one O near the defect, and the spin set there. It began from r²SCAN's lowest minimum, or from the form with no hole, and r²SCAN's starts may include its result. In \"HSE06, relaxed\", levels and comparisons between sites take the lower of the two forms, unless that hole went over 4.2 Å away. Where it's over 0.1 eV the lower, those comparisons leave out the other methods' values that involve this charge, as a film's means always do. They leave out those values in every method where HSE06's hole didn't stay at the defect, and r²SCAN's lies over 0.2 eV above one that spread or went elsewhere. A hop moves the defect by over 1.5 Å, or changes which anions are bonded to each other. It keeps its charge all the way, and in r²SCAN has a barrier back of at least 0.15 eV. Ways on which the charge leaves for a band weren't aimed at, and don't count. An oxide ion often moves by pushing on the next, so any O within 3 Å of it may make that move. But where the spare's own place moves no more than 1.5 Å, it's called a rearrangement, and isn't ranked among the ion's hops. A peroxide's paths were searched without spin, so a lower one on which its two holes part would be missed. A hop's barrier is r²SCAN's highest saddle over the start, with no zero-point energy or correction for images. Where it has several, those within 0.1 eV of that one were tested too, and some lower ones, as where its prefactor is large. So was every saddle at which a peroxide's bond is over 1.6 Å long, or shared with a third O, as the hybrids raise those. Its rate adds the waiting time over any of them that lengthens the wait by a quarter or more in some method. An untested one may still be the slowest. A rate is along that one way, and counts no time in any minimum but the start. A hop's end may fall further. A single hop may be undone, so these aren't the activation energies of diffusion. Climbing-image nudged elastic bands (NEBs) ran towards the likeliest neighbouring minima. A saddle was sought at each hump, and any that converged was relaxed down both sides, until saddles, or NEBs with no hump, joined the two ends, or a few rounds had run. The lowest hops found are given, with each sort of end in turn. Rates are from harmonic transition-state theory with quantum modes and no thermal expansion, times Skodje and Truhlar's tunnelling factor for a parabolic barrier. A prefactor is one saddle's rate divided by exp(−barrier/kT), so it includes the zero-point energy, which the barrier leaves out. Every method's rate has r²SCAN's prefactor, in which any other mode within 15 cm⁻¹ of zero counts as 15. The modes are the whole cell's, at the lower cutoff. Structures and charges are r²SCAN's. A way that was still unjoined after a few rounds of NEBs was dropped, unless those put it under every joined hop, in which case more were run. In, Ga and Zn count as bonded to O, F or N within 2.65, 2.35 and 2.5 Å, and to Cl within 0.35 more. Two anions are bonded within 2.1 Å, or 2.3 with Cl. A metal's count of O leaves out an added O₂. Its bond to O is broken or made if it passes that length by 0.15 Å on both sides.", "film's_making": "The film is modelled by 6 cubic, periodic and stoichiometric cells of 150 atoms, with no surface and no hydrogen of their own. A learned potential cooled each from a melt, at 30 K/ps from 1,900 to 700 K, at no pressure. Most compositions were cooled more slowly, but those like this one then tend to crystallise. 2 more of this film's cells were dropped for beginning to crystallise. r²SCAN relaxed the cells to zero pressure, though a cube keeps a shear stress of about 1 GPa, and aged them: it put a vacancy (neutral, and +2) or a proton at each O, or a hydride beside each metal atom, relaxed, undid that and relaxed again, and kept any form that was over 0.04 eV lower with no O–O or metal–metal bond. A wider search can still find lower ones. A sputtered or ALD film isn't made so, and its structure may differ.", "known_errors": "At 14 sites of seven such defects in two compositions, r²SCAN's search was repeated with about twice the starts and paths. Two, of F and Cl in an O's place, found lower starts and hadn't ended. Of the others' 14 lowest barriers, eight stayed within 0.05 eV, and six fell, by 3 to 23%, so a lower hop is often missed. Converged again in cells four times as large, in r²SCAN at the lower cutoff, 13 barriers moved by 0.06 eV (root mean square; 4% of their mean), and one of them by about 20%. Another, which moves 26 atoms, didn't converge there. At the same structures, 94 r²SCAN barriers, none of them O₂'s, differed in VASP by 0.05 eV (root mean square; 4% of their mean), and the oxide ion's by 9%. Against the RPA at the same structures, 131 barriers of F, Cl, N₂ and the oxide ion differed by 8% in r²SCAN, 4% in HSE06, 5% in DD-PBE0 and 14% in HISS (root mean squares, over their mean of 1.3 eV). But 31 of a peroxide were on average 5% under the RPA's in r²SCAN, and 28% over it in HSE06, 33% in DD-PBE0 and 55% in HISS. These defects' prefactors weren't tested, and nor was the harmonic approximation.", "lab_check": "We know of no measured barrier or rate that is surely this defect's, so these values are unchecked.", "cell": {"atoms": "In12 Zn60 O78", "side_Å": 12.22, "film's_density_g/cm³": 5.92}, "site": "cell 6, site 120, an O that was chosen at random, apart from its cell's others", "charges": [{"charge": "−2", "start": {"it_is": "an oxide ion", "its_anions": [{"atom": "O", "its_metals_(and_how_many_O_each_has)": "Zn at 1.86 Å (3 O), Zn at 1.88 Å (4 O), Zn at 1.93 Å (5 O)", "Bader_charge_e": -1.28}]}, "other_charges'_lowest_forms,_with_electrons_at_the_conduction_edge": {"0": {"away_Å": 5.4, "over_this_start,_with_that_move_but_no_barrier_eV": {"r²SCAN": 0.91, "HSE06": 1.25, "DD-PBE0": 1.89, "HISS": 2.21, "HSE06, relaxed": 1.28}}, "−1": {"away_Å": 0.1, "over_this_start,_with_that_move_but_no_barrier_eV": {"HSE06, relaxed": 1.22}}}, "search": "22 relaxations at neighbouring places, 26 NEBs and 21 saddles, some of which may be the same", "hops": [{"hop": "the spare oxide ion moves on", "the_spare's_place_moves,_whichever_O_takes_it,_by_Å": 6.45, "saddles_on_the_way": 4, "film's_change": {"furthest_move": "O by 1.68 Å", "move_over_0.5_Å": "7 O and 6 Zn", "bonds_broken": "9 Zn–O", "bonds_made": "2 In–O and 11 Zn–O"}, "saddle": {"its_unstable_mode_moves_most": "Zn", "moving_O's_metals": "Zn at 1.94 Å (4 O), Zn at 2.03 Å (4 O), Zn at 2.12 Å (4 O), Zn at 2.28 Å (5 O), Zn at 2.42 Å (4 O)", "atoms_within_3.5_Å_of_the_moving_O_xyz": "O 0.00 0.00 0.00; Zn 0.23 -1.20 -1.51; Zn -0.45 1.20 1.57; Zn -1.47 -1.14 1.02; Zn 2.18 0.25 0.63; Zn 1.02 1.83 -1.21; O 2.25 0.47 -1.54; O 1.35 1.32 2.20; O -1.74 -1.12 -2.07; O 1.95 -1.38 1.73; O -1.96 2.08 0.88; O -0.92 -0.44 2.86; O 1.08 -2.91 -1.09; O -0.96 -2.98 1.12; Zn 1.01 -0.44 3.19; Zn 1.20 -3.03 0.99; Zn -2.08 2.51 -1.04; O -0.36 2.83 -1.98", "imaginary_wavenumber_cm⁻¹": 70}, "end": {"it_is": "an oxide ion", "its_anions": [{"atom": "O", "its_metals_(and_how_many_O_each_has)": "In at 2.10 Å (5 O), In at 2.14 Å (6 O), Zn at 2.20 Å (5 O), Zn at 2.36 Å (5 O)", "Bader_charge_e": -1.3}]}, "end_over_the_start_eV": {"r²SCAN": 0.34, "HSE06": 0.33, "DD-PBE0": 0.34, "HISS": 0.47}, "barrier_eV": {"r²SCAN": 0.52, "HSE06": 0.5, "DD-PBE0": 0.5, "HISS": 0.56, "HSE06, relaxed": 0.5}, "barrier's_range_across_methods": {"eV": 0.07, "percent_of_their_mean": 13}, "repeats": [{"method": "Exact exchange with RPA correlation in our DFT code, on r²SCAN's orbitals, with a screening cutoff of 200 eV and at the same k-point and structures. The program warns of so coarse a mesh, but in one InGaZnO₄ cell a 2×2×2 one moved a level and two barriers of vacancies or H by under 0.01 eV (about 1% of a barrier).", "barrier_eV": 0.37}], "zero-point_change_eV": -0.07, "rates": {"100 °C": {"prefactor_THz": 50.0, "log10_of_the_rate_per_second": {"r²SCAN": 6.7, "HSE06": 7.0, "DD-PBE0": 6.9, "HISS": 6.1, "HSE06, relaxed": 6.9}, "range_in_decades": 0.9}, "250 °C": {"prefactor_THz": 39.0, "log10_of_the_rate_per_second": {"r²SCAN": 8.6, "HSE06": 8.8, "DD-PBE0": 8.7, "HISS": 8.2, "HSE06, relaxed": 8.7}, "range_in_decades": 0.7}, "400 °C": {"prefactor_THz": 35.0, "log10_of_the_rate_per_second": {"r²SCAN": 9.7, "HSE06": 9.8, "DD-PBE0": 9.8, "HISS": 9.3, "HSE06, relaxed": 9.8}, "range_in_decades": 0.5}}, "notes": ["At the end, relaxing in HSE06 led to another structure, with a move of 0.7 Å, so that has no value.", "Much of the cell rearranges on the way, so its barrier and prefactor may depend strongly on the cell's size."]}, {"hop": "the spare oxide ion moves on", "the_spare's_place_moves,_whichever_O_takes_it,_by_Å": 3.96, "saddles_on_the_way": 1, "film's_change": {"furthest_move": "O by 1.79 Å", "move_over_0.5_Å": "5 O and 4 Zn", "bonds_broken": "1 In–O and 4 Zn–O", "bonds_made": "9 Zn–O"}, "saddle": {"its_unstable_mode_moves_most": "O", "moving_O's_metals": "Zn at 1.80 Å (3 O), Zn at 1.87 Å (4 O), Zn at 1.96 Å (5 O)", "atoms_within_3.5_Å_of_the_moving_O_xyz": "O 0.00 0.00 0.00; Zn -1.32 -1.12 -0.50; Zn 0.60 1.60 -0.77; Zn 1.38 -0.04 1.39; O 0.15 -1.28 2.40; O 2.07 1.81 0.60; O 2.74 -0.89 0.11; O -1.05 2.57 -0.83; Zn -2.48 1.59 0.13; O 1.77 0.85 -2.24; Zn 1.04 -0.85 -2.77; O -2.99 -0.12 -0.73; Zn -1.16 0.00 2.85; O -1.23 -2.93 -0.13; O -1.90 1.63 2.01; Zn 3.18 0.82 -0.75; Zn 2.18 -2.67 -0.39; O -0.93 -0.74 -3.27", "imaginary_wavenumber_cm⁻¹": 89}, "end": {"it_is": "an oxide ion", "its_anions": [{"atom": "O", "its_metals_(and_how_many_O_each_has)": "Zn at 1.98 Å (4 O), Zn at 2.03 Å (5 O), Zn at 2.06 Å (5 O), Zn at 2.12 Å (4 O), Zn at 2.12 Å (4 O)", "Bader_charge_e": -1.29}]}, "end_over_the_start_eV": {"r²SCAN": 0.8, "HSE06": 0.7, "DD-PBE0": 0.71, "HISS": 0.87, "HSE06, relaxed": 0.69}, "barrier_eV": {"r²SCAN": 1.02, "HSE06": 0.98, "DD-PBE0": 0.99, "HISS": 1.18, "HSE06, relaxed": 0.98}, "barrier's_range_across_methods": {"eV": 0.2, "percent_of_their_mean": 19}, "zero-point_change_eV": -0.11, "rates": {"100 °C": {"prefactor_THz": 550.0, "log10_of_the_rate_per_second": {"HSE06": 1.5, "DD-PBE0": 1.3, "HISS": -1.2, "HSE06, relaxed": 1.4}, "range_in_decades": 2.7}, "250 °C": {"prefactor_THz": 370.0, "log10_of_the_rate_per_second": {"HSE06": 5.1, "DD-PBE0": 5.0, "HISS": 3.2, "HSE06, relaxed": 5.1}, "range_in_decades": 1.9}, "400 °C": {"prefactor_THz": 310.0, "log10_of_the_rate_per_second": {"HSE06": 7.1, "DD-PBE0": 7.1, "HISS": 5.7, "HSE06, relaxed": 7.1}, "range_in_decades": 1.5}}, "notes": ["At the saddle, in r²SCAN, the highest filled level lies over the conduction edge or within 0.3 eV of it, so in a larger cell the band may take its electrons."]}], "barriers_of_the_other_hops_that_were_found,_in_r²SCAN_at_the_lower_cutoff_eV": [1.1, 1.66]}, {"charge": "0", "start": {"it_is": "a peroxide ion", "bonds": ["O–O at 1.489 Å"], "its_anions": [{"atom": "O", "its_metals_(and_how_many_O_each_has)": "Zn at 2.02 Å (4 O), Zn at 2.06 Å (5 O), Zn at 2.06 Å (4 O)", "Bader_charge_e": -0.72}, {"atom": "O", "its_metals_(and_how_many_O_each_has)": "Zn at 2.00 Å (4 O), Zn at 2.06 Å (4 O), Zn at 2.38 Å (6 O)", "Bader_charge_e": -0.72}]}, "other_charges'_lowest_forms,_with_electrons_at_the_conduction_edge": {"−1": {"away_Å": 5.3, "over_this_start,_with_that_move_but_no_barrier_eV": {"HSE06, relaxed": -0.06}}, "−2": {"away_Å": 5.4, "over_this_start,_with_that_move_but_no_barrier_eV": {"r²SCAN": -0.91, "HSE06": -1.25, "DD-PBE0": -1.89, "HISS": -2.21, "HSE06, relaxed": -1.28}}}, "search": "36 relaxations at neighbouring places, 33 NEBs and 36 saddles, some of which may be the same", "hops": [{"hop": "the O–O bond passes to another pair of O", "saddles_on_the_way": 1, "film's_change": {"furthest_move": "O by 1.44 Å", "move_over_0.5_Å": "1 O and 2 Zn", "bonds_broken": "4 Zn–O", "bonds_made": "2 Zn–O"}, "saddle": {"its_unstable_mode_moves_most": "O", "bonds": ["O–O at 1.913 Å"], "its_anions": [{"atom": "O", "its_metals_(and_how_many_O_each_has)": "Zn at 1.95 Å (4 O), Zn at 1.97 Å (4 O), Zn at 2.00 Å (4 O)", "Bader_charge_e": -0.92}, {"atom": "O", "its_metals_(and_how_many_O_each_has)": "Zn at 1.91 Å (4 O), Zn at 1.99 Å (4 O), Zn at 2.04 Å (4 O)", "Bader_charge_e": -0.75}], "moving_O's_metals": "Zn at 1.91 Å (4 O), Zn at 1.99 Å (4 O), Zn at 2.04 Å (4 O)", "atoms_within_3.5_Å_of_the_moving_O_xyz": "O 0.00 0.00 0.00; Zn 0.91 -0.94 -1.39; O 0.88 1.05 -1.34; Zn 0.82 0.95 1.54; Zn -1.76 1.01 -0.22; O -0.48 -1.85 1.19; O 0.20 2.68 0.99; O -2.43 0.45 1.49; Zn -2.34 -1.50 0.88; O -1.82 0.86 -2.15; O 2.61 0.12 1.75; O -0.32 -1.75 -2.63; Zn -0.10 1.30 -3.03; O 0.23 0.27 3.35; O 2.49 -1.94 -1.22; Zn 2.18 2.48 -1.06", "imaginary_wavenumber_cm⁻¹": 269}, "end": {"it_is": "a peroxide ion", "bonds": ["O–O at 1.479 Å"], "its_anions": [{"atom": "O", "its_metals_(and_how_many_O_each_has)": "Zn at 1.96 Å (4 O), Zn at 1.97 Å (4 O)", "Bader_charge_e": -0.68}, {"atom": "O", "its_metals_(and_how_many_O_each_has)": "Zn at 1.95 Å (4 O), Zn at 2.04 Å (4 O), Zn at 2.05 Å (4 O)", "Bader_charge_e": -0.72}]}, "end_over_the_start_eV": {"r²SCAN": 0.09, "HSE06": 0.09, "DD-PBE0": 0.08, "HISS": 0.03, "HSE06, relaxed": 0.08}, "barrier_eV": {"r²SCAN": 1.14, "HSE06": 1.67, "DD-PBE0": 1.69, "HISS": 1.9, "HSE06, relaxed": 1.67}, "barrier's_range_across_methods": {"eV": 0.76, "percent_of_their_mean": 47}, "repeats": [{"method": "Exact exchange with RPA correlation in our DFT code, on r²SCAN's orbitals, with a screening cutoff of 200 eV and at the same k-point and structures. The program warns of so coarse a mesh, but in one InGaZnO₄ cell a 2×2×2 one moved a level and two barriers of vacancies or H by under 0.01 eV (about 1% of a barrier).", "barrier_eV": 1.42}], "zero-point_change_eV": -0.03, "rates": {"100 °C": {"prefactor_THz": 24.0, "log10_of_the_rate_per_second": {"r²SCAN": -2.0, "HSE06": -9.2, "DD-PBE0": -9.5, "HISS": -12.2, "HSE06, relaxed": -9.2}, "range_in_decades": 10.2}, "250 °C": {"prefactor_THz": 21.0, "log10_of_the_rate_per_second": {"r²SCAN": 2.4, "HSE06": -2.8, "DD-PBE0": -3.0, "HISS": -4.9, "HSE06, relaxed": -2.8}, "range_in_decades": 7.3}, "400 °C": {"prefactor_THz": 20.0, "log10_of_the_rate_per_second": {"r²SCAN": 4.8, "HSE06": 0.8, "DD-PBE0": 0.6, "HISS": -0.9, "HSE06, relaxed": 0.8}, "range_in_decades": 5.7}}, "notes": ["At the saddle, in HSE06, DD-PBE0 and HISS, it's at least partly spin-polarised, though the structure was found without spin."]}], "barriers_of_the_other_hops_that_were_found,_in_r²SCAN_at_the_lower_cutoff_eV": [1.23, 1.25, 1.57, 1.72, 1.92, 1.95, 1.96, 2.02], "notes": ["While its hops were searched, it settled 0.10 eV under the first search's lowest form, in r²SCAN, and they start from there.", "In r²SCAN, HSE06, DD-PBE0, HISS and relaxed HSE06, another charge's lowest form lies under the top of every hop that was found, so it may sooner change its charge in a film that has free electrons. Doing so in place may take more."]}], "note_on_the_runs": "A run of rough relaxations has up to four, with the time of all and the steps of the longest.", "run_times": ["rough r²SCAN relaxations of a search, in our DFT code, 19 runs (151 atoms): 283 to 688 s each on 4 vCPUs (AMD EPYC, AMD EPYC 9755).", "rough r²SCAN bands, with their saddles and descents, in our DFT code, 59 runs (151 atoms): 125 to 3,519 s each on 4 vCPUs (AMD EPYC, AMD EPYC 9755, Intel Xeon).", "r²SCAN saddle search and single point, in our DFT code, 3 runs (151 atoms): 210 to 442 s each on 8 vCPUs (AMD EPYC, Intel Xeon).", "single points in HSE06, DD-PBE0, HISS, with the search for lower states, in our DFT code, 6 runs (151 atoms): 34 to 189 s each on one H100.", "HSE06 saddle search and single point, in our DFT code, 3 runs (151 atoms): 25 to 28 s each on one H100.", "r²SCAN relaxation and single point, in our DFT code, 3 runs (151 atoms): 172 to 183 s each on 8 vCPUs (AMD EPYC, AMD EPYC 9755).", "HSE06 relaxation and single point, in our DFT code, 3 runs (151 atoms): 19 to 32 s each on one H100.", "the whole cell's rough r²SCAN force constants, by finite differences, in our DFT code, 6 runs (151 atoms): 131 to 175 s each on one H100.", "single point with r²SCAN, then the RPA, in our DFT code, 4 runs (151 atoms): 67 to 69 s each on one H100.", "single points in r²SCAN, HSE06, DD-PBE0, HISS, with the search for lower states, in our DFT code, 2 runs (151 atoms): 55 to 69 s each on one H100."]}